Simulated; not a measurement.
{"formula": "La2Pd9In", "space_group": "Cmmm", "property": "orbital make-up of the electronic states", "method": {"name": "r²SCAN, with Löwdin's projections of the states", "program": "our DFT code", "known_error": "In our tests on 61 crystals, our DFT code and VASP agreed within 0.05 eV on a centre and 1 point on a share nine times in ten, but another choice of orbitals often changes a share by 10 to 60% of itself, and typically moves a centre by 0.1 eV, or by 0.3 for an early metal's d and 0.7 for a metal's p."}, "notes": ["Our DFT code projects the states on free atoms' orbitals, made orthogonal by Löwdin's method, and our own script averages over energy, so counts and shares are approximate.", "A shell's centre is the mean energy of the middle 80% of its filled states, over all its element's atoms, and its marks are the means around their 10% and 90% points. Its count includes its share of the bonds, so a formally empty shell has one too.", "Energies are from the Fermi level, and states are counted down to −12 eV, or −17 for La 5d, In 5s and In 5p. A shell may have gaps between its marks, so its centre is a mean and needn't be a level. Weight in a distant band can pull a mark far out, and the centre too.", "Densities of states are of both spins, and are converged to about 5%, except beside narrow peaks and in dips. Those at the Fermi level are averaged over about 0.1 eV, so beside a steep edge they take in its tail.", "The rest of the states lies in shells that aren't named, such as most elements' outer s, or in no orbital, as between the atoms. Most metals' empty p shells aren't projected on, so their neighbours' counts and shares take in part of that weight.", "The d shell of La is wide enough to take in part of the neighbours' states, so its weight in the filled states and at the Fermi level can be too high.", "The f shell of La is empty in the free atom, so its count is mixed in from other states, and its weight in the filled states and at the Fermi level depends much on the projection.", "These states are calculated without spin–orbit coupling, which would split In 5p."], "values": {"filled_shells": {"La 5d": {"electrons_per_atom": 1.8, "centre_eV": -2.74, "lower_mark_eV": -4.6, "upper_mark_eV": -0.7}, "La 4f": {"electrons_per_atom": 0.2, "centre_eV": -2.13, "lower_mark_eV": -3.9, "upper_mark_eV": -0.6}, "Pd 4d": {"electrons_per_atom": 9.3, "centre_eV": -2.67, "lower_mark_eV": -4.3, "upper_mark_eV": -1.0}, "In 5s": {"electrons_per_atom": 1.1, "centre_eV": -6.28, "lower_mark_eV": -7.5, "upper_mark_eV": -1.6}, "In 5p": {"electrons_per_atom": 2.0, "centre_eV": -3.11, "lower_mark_eV": -5.0, "upper_mark_eV": -0.6}}, "states_at_the_fermi_level_per_eV_per_atom": 0.45, "mean_states_per_eV_per_atom_in_ranges_from_the_fermi_level": {"−1.5 to 0 eV": 1.1, "−0.3 to 0 eV": 0.55, "0 to 0.3 eV": 0.39, "0 to 1.5 eV": 0.42}, "shares_at_the_fermi_level_percent": {"Pd 4d": 58, "La 5d": 12, "In 5p": 9, "La 4f": 1, "In 5s": 1, "the rest": 19}, "states_at_the_fermi_level_per_eV_per_atom_of_its_element": {"La 5d": 0.32, "La 4f": 0.038, "Pd 4d": 0.35, "In 5s": 0.068, "In 5p": 0.48}}, "structure": {"cell": {"a": 5.428, "b": 9.217, "c": 9.081}, "sites": [["La", "4k", 0, 0, 0.2256], ["Pd", "2b", 0.5, 0, 0], ["Pd", "4e", 0.25, 0.25, 0], ["Pd", "4f", 0.25, 0.25, 0.5], ["Pd", "8n", 0, 0.3327, 0.2498], ["In", "2c", 0.5, 0, 0.5]], "relaxed_in": "r²SCAN", "starting_structure": "a guess, made by putting other elements into a known structure and scaling its cell"}, "ground_state": {"method": "r²SCAN", "program": "our DFT code", "energy_above_hull_meV_per_atom": 19, "magnetic_order": "none"}, "notes_on_the_results": {"notes": ["Within 1.5 eV of the Fermi level the density of states, per eV and atom and averaged over about 0.1 eV, is highest (2.69) at the lower end of that range. Within 1.5 eV of the Fermi level it is lowest (0.28) at +0.70 eV."]}, "run_times": {"this_property": ["Our DFT code, r²SCAN single point with density of states (12 atoms, 256 k-points, 1,568-point k-mesh for the density of states): 55 s on 16 vCPUs (AMD EPYC)."]}}